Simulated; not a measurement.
{"property": "nucleation of a metal on a surface: a small cluster, flat against heaped", "metal": "Ta", "atoms": 3, "substrate": "monolayer WS₂", "series": ["Ta clusters on monolayer WS₂, by the number of atoms", "Clusters of 3 atoms on monolayer WS₂, by the metal", "Clusters of 3 Ta atoms, by the substrate"], "slab": "It's one free-standing layer. Its cell has 48 atoms.", "method": "Plane-wave PAW DFT, with a dipole correction, a 2×2 k-mesh and 0.03 eV of Gaussian smearing, from which the energies are extrapolated to none. r²SCAN+rVV10 (cutoff 450 eV) chose the structures. PBEsol (420 eV) and rev-vdW-DF2 (420 eV) relaxed those again wherever they give a value, with no wider search. Each of these has its own lattice constant. In the DFT code each final energy had a search for lower electronic states with collinear spins, which doesn't try every magnetic order. There is no spin–orbit, zero-point or thermal term, and no vibrations were calculated. The free atom is in each method's lowest state, which needn't be the real atom's.", "search": "The learned potentials PET-MAD-S v1.6.0 and PET-OMat-S v1.0.0 (with D3) and a third one relaxed 370 random, grown and altered starts, and any that split or came within 4.3 Å of its periodic image was dropped. r²SCAN+rVV10 at 450 eV on a 1×1 k-mesh shifted off Γ began to relax 17 of their low structures, and went on with 5, of which 4 had the full settings. A potential also chose some of the relaxations' steps, but every structure here ends on DFT's own forces (at most 0.06 eV/Å, or 0.08 in the other relaxed methods).", "definitions": "A cluster is heaped if an atom sits on top of others, or stands over 1.2 Å above one and clearly further from the slab, so an upright one counts. Any other is called flat, and can be tilted, puckered or even three-dimensional. Either may be a saddle. One under which a bond of the slab has parted counts apart, as reacted. Reactions, alloying and defects weren't searched for. But for their difference, the energies are of the lower of flat and heaped, and a positive binding is a gain.", "known_errors": "This method missed our own marks against measurements. In r²SCAN+rVV10, dimers' binding on metals had a median error of 47% (0.09 eV; always guessing the measured median gives 34%), too strong in 6 of 14, with the right sign in 10 of 11 changes over 0.1 eV. Lone atoms' binding, nearly all on metals, had a median error of 26% (0.53 eV; always guessing the measured median gives 15%), too strong in 21 of 26, with the right sign in 48 of 62 changes over 0.1 eV. Whether the flat cluster of six is the lower gave the observed wetting in 50 of 59 pairs, and wrongly said 'wets' in 9 and 'does not wet' in 0, while guessing that metals alone are wetted gets 50. No nitride, silica or passivated face was among these. A search of twice the effort from another seed, on 25 random pairs of this sort, ended over 0.1 eV lower for 8 of 129 structures and as much higher for 1 (by at most 1.2 eV, or 11% of that one's binding against free atoms). It found 6 forms that the first hadn't, and missed 3. With a denser mesh (and a metal one layer thicker) or a wider sheet, the binding per atom of 12 clusters of four against free atoms moved by at most 0.09 eV (2%). Heaped less flat moved by at most 0.11 eV (10% of its mean size), but for one case whose new search missed the lowest heap, by 2.0 eV.", "doubts": ["Some of these results are doubtful; see the notes after them."], "energies_eV": {"heaped less flat, for the whole cluster (positive if flat is lower)": {"r²SCAN+rVV10": 1.4, "PBEsol": 1.44, "rev-vdW-DF2": 1.07}, "binding per atom, against lone adatoms": {"r²SCAN+rVV10": 2.36}, "energy per atom over the bulk metal": {"r²SCAN+rVV10": 3.6, "PBEsol": 3.48, "rev-vdW-DF2": 3.47}, "binding per atom, against free atoms": {"r²SCAN+rVV10": 4.71, "PBEsol": 5.45, "rev-vdW-DF2": 4.79}}, "agreement_on_the_sign": {"heaped less flat, for the whole cluster (positive if flat is lower)": "all 3 methods agree", "binding per atom, against lone adatoms": "all 3 methods agree"}, "reacted_over_the_lowest_intact_in_r²SCAN+rVV10_eV": -3.99, "structures_in_r²SCAN+rVV10": {"surface_cell_ang": [[12.68, 0.0], [6.34, 10.98]], "flat": {"shape": "planar", "raised_atoms": 0, "distances_between_neighbours_ang": [2.7, 2.7, 2.71], "each_atom's_nearest_in_the_slab_ang": ["S 2.32, S 2.33, S 2.57", "S 2.32, S 2.33, S 2.57", "S 2.32, S 2.32, S 2.58"], "heights_over_the_clean_slab's_highest_atom_but_H_ang": [1.55, 1.55, 1.55], "largest_move_of_a_slab_atom_but_H_ang": 0.2, "bader_charge_e": 2.42, "atoms'_Hirshfeld_moments_muB": [0.8, 0.8, -0.8], "moment_of_the_cell_muB": 1.0, "highest_filled_and_lowest_empty_level_on_the_mesh_from_the_vacuum_eV": [-4.38, -4.13], "binding_within_the_cluster_lifted_off_and_frozen_eV": 8.25, "binding_of_that_frozen_cluster_to_the_slab_eV": 5.87, "distance_to_its_periodic_image_ang": 10.0, "atoms_from_its_middle_ang": ["Ta 1.35 0.78 0.00", "Ta -1.35 0.78 0.00", "Ta 0.00 -1.55 0.00"], "nearest_slab_atoms_ang": ["S 0.00 1.97 -1.45", "S 1.73 -1.00 -1.45", "S -1.73 -1.00 -1.45", "S -3.16 1.81 -1.51", "S 3.16 1.82 -1.51", "S 0.00 -3.65 -1.51", "W 0.00 -1.78 -3.13", "W -1.54 0.88 -3.13", "W 1.54 0.88 -3.13"]}, "heaped": {"shape": "planar", "raised_atoms": 1, "distances_between_neighbours_ang": [2.55, 2.57, 2.62], "each_atom's_nearest_in_the_slab_ang": ["S 2.31, S 2.41, S 2.61", "S 2.30, S 2.43, S 2.64", "S 3.94"], "heights_over_the_clean_slab's_highest_atom_but_H_ang": [1.58, 1.62, 3.77], "largest_move_of_a_slab_atom_but_H_ang": 0.33, "bader_charge_e": 1.68, "atoms'_Hirshfeld_moments_muB": [-0.6, 0.7, 1.0], "moment_of_the_cell_muB": 1.0, "highest_filled_and_lowest_empty_level_on_the_mesh_from_the_vacuum_eV": [-3.94, -3.32], "binding_within_the_cluster_lifted_off_and_frozen_eV": 8.93, "binding_of_that_frozen_cluster_to_the_slab_eV": 3.8, "distance_to_its_periodic_image_ang": 10.1, "atoms_from_its_middle_ang": ["Ta 0.76 1.07 -0.74", "Ta -0.55 -1.20 -0.70", "Ta -0.22 0.13 1.44"], "nearest_slab_atoms_ang": ["S 1.19 -0.72 -2.14", "S -0.70 2.21 -2.27", "S -2.27 -0.53 -2.27", "S 2.55 2.18 -2.29", "S -0.62 -3.31 -2.29", "W 0.94 1.28 -3.87", "W -0.65 -1.48 -3.88"]}, "reacted": {"shape": "a line", "distances_between_neighbours_ang": [2.57, 2.57], "each_atom's_nearest_in_the_slab_ang": ["S 2.28, S 2.42, S 2.50", "S 2.41, S 2.50, S 2.51, W 2.65", "S 2.28, S 2.42, S 2.50"], "heights_over_the_clean_slab's_highest_atom_but_H_ang": [0.45, 0.76, 0.46], "slab_bonds_parted": {"S–W": 6}, "largest_move_of_a_slab_atom_but_H_ang": 2.55, "bader_charge_e": 3.73, "atoms'_Hirshfeld_moments_muB": [0.0, 0.1, 0.1], "moment_of_the_cell_muB": 1.0, "highest_filled_and_lowest_empty_level_on_the_mesh_from_the_vacuum_eV": [-4.84, -4.62], "distance_to_its_periodic_image_ang": 7.6, "atoms_from_its_middle_ang": ["Ta 1.21 2.24 -0.11", "Ta 0.13 -0.08 0.20", "Ta -1.34 -2.16 -0.10"], "nearest_slab_atoms_ang": ["S -1.20 -1.25 1.98", "S 0.42 1.68 1.96", "S 2.12 -1.22 -0.56", "S -2.78 -4.00 -0.74", "S 2.08 4.41 -0.74", "S 3.60 1.64 -0.53", "S 0.38 -3.93 -0.53", "W -1.00 0.59 -2.10", "W 0.49 3.46 -2.38", "W -2.75 -2.15 -2.39", "W 2.11 0.62 -2.19", "W 0.52 -2.13 -2.19", "S -4.21 -1.22 -0.70", "S -1.05 4.26 -0.70", "S -2.63 1.52 -0.60"]}}, "lone_adatom": {"binding_against_the_free_atom_eV": {"r²SCAN+rVV10": 2.35}, "in_r²SCAN+rVV10": {"each_atom's_nearest_in_the_slab_ang": ["S 2.39, S 2.39, S 2.39"], "heights_over_the_clean_slab's_highest_atom_but_H_ang": [1.53], "largest_move_of_a_slab_atom_but_H_ang": 0.1, "bader_charge_e": 0.92, "atoms'_Hirshfeld_moments_muB": [2.8], "moment_of_the_cell_muB": 5.0, "highest_filled_and_lowest_empty_level_on_the_mesh_from_the_vacuum_eV": [-4.43, -3.83]}}, "free_atom's_unpaired_electrons": {"r²SCAN+rVV10": 3.0, "PBEsol": 3.0, "rev-vdW-DF2": 3.0, "HSE06+D3(BJ)": 3.0}, "bulk_metal_cohesive_energy_eV": {"r²SCAN+rVV10": 8.31, "PBEsol": 8.93, "rev-vdW-DF2": 8.26}, "clean_slab_in_r²SCAN+rVV10": {"band_edges_from_the_vacuum_on_a_3x3_mesh_through_Gamma_eV": [-5.95, -3.98]}, "other_runs": "Those of the lone adatom, the clean slab and the other references are in this pair's record of two atoms, and each smaller cluster's in its own.", "notes_on_the_results": {"doubts": ["The lone adatom is only metastable. A separate search found one that stretches or opens a bond of the surface, and is more strongly bound by 2.58 eV in r²SCAN+rVV10 (52% of its binding).", "With 2 Ta, a flat structure that was about 0.6 eV lower on the rough settings didn't keep that form as it was relaxed further. So the flat one that is left lies high, and the energies that would rest on it are left out.", "With 2 and 3 Ta a reacted structure lies lower in r²SCAN+rVV10, so the intact ones that the energies use are only metastable."]}, "run_times": ["relaxations with a learned potential, and not DFT, 4 runs (51 atoms): 1 to 7 s each on one shared H100.", "search for a cluster's structures on the learned potential PET-MAD-S v1.6.0 (51 atoms): 194 s on 8 vCPUs (Intel Xeon).", "search for a cluster's structures on the learned potential PET-OMat-S v1.0.0 (51 atoms): 223 s on 8 vCPUs (Intel Xeon).", "r²SCAN+rVV10 points of a first look at a cluster, in the DFT code, 10 runs (51 atoms): 125 to 441 s each on 8 vCPUs (AMD EPYC, AMD EPYC 9755, Intel Xeon).", "r²SCAN+rVV10 points of a first look at a cluster (first steps chosen on PET-MAD-S v1.6.0, corrected to them), in the DFT code, 5 runs (51 atoms): 188 to 906 s each on 8 vCPUs (AMD EPYC, Intel Xeon).", "r²SCAN+rVV10 points of a first look at a cluster (first steps chosen on PET-OMat-S v1.0.0, corrected to them), in the DFT code, 2 runs (51 atoms): 305 to 439 s each on 8 vCPUs (AMD EPYC, AMD EPYC 9755).", "r²SCAN+rVV10 points that relax a cluster (first steps chosen on PET-MAD-S v1.6.0, corrected to them), in the DFT code (51 atoms): 47 s on 8 vCPUs (AMD EPYC).", "r²SCAN+rVV10 points that relax a cluster, in the DFT code, 4 runs (51 atoms): 215 to 320 s each on 8 vCPUs (AMD EPYC, Intel Xeon).", "r²SCAN+rVV10 points that relax a cluster, with the search for lower states (first steps chosen on PET-MAD-S v1.6.0, corrected to them), in the DFT code (51 atoms): 274 s on 16 vCPUs (AMD EPYC).", "r²SCAN+rVV10 points that relax a cluster, with the search for lower states, in the DFT code, 3 runs (51 atoms): 314 to 622 s each on 16 vCPUs (AMD EPYC, AMD EPYC 9755, Intel Xeon).", "PBEsol points that relax a cluster, with the search for lower states (first steps chosen on PET-MAD-S v1.6.0, corrected to them), in the DFT code (51 atoms): 195 s on 16 vCPUs (Intel Xeon).", "rev-vdW-DF2 points that relax a cluster, with the search for lower states (first steps chosen on PET-MAD-S v1.6.0, corrected to them), in the DFT code (51 atoms): 412 s on 16 vCPUs (Intel Xeon).", "r²SCAN+rVV10 single points of a cluster lifted off its slab, with the search for lower states, in the DFT code, 2 runs (3 atoms): 170 to 308 s each on 8 vCPUs (Intel Xeon).", "PBEsol points that relax a cluster, with the search for lower states, in the DFT code (51 atoms): 377 s on 16 vCPUs (Intel Xeon).", "rev-vdW-DF2 points that relax a cluster, with the search for lower states, in the DFT code (51 atoms): 187 s on 16 vCPUs (AMD EPYC)."]}